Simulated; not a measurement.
{"formula": "AgGa5Se8", "space_group": "C2", "property": "band gap", "method": {"name": "HSE06, without phonons or spin–orbit coupling, but for the values that name the coupling", "program": "dft", "known_error": "In our tests on 80 compounds of Cu or Ag, HSE06 missed the measured gap by 0.35 eV on average, and was usually too narrow."}, "structure": {"cell": {"a": 7.946, "b": 11, "c": 7.99, "beta": 90.55}, "sites": [["Ag", "2a", 0, 0, 0], ["Ga", "2a", 0, 0.4788, 0], ["Ga", "2b", 0, 0.0108, 0.5], ["Ga", "2b", 0, 0.4932, 0.5], ["Ga", "4c", 0.2356, 0.2445, 0.2505], ["Se", "4c", -0.0001, 0.6218, 0.248], ["Se", "4c", 0.0224, 0.1374, 0.7376], ["Se", "4c", 0.2432, 0.8689, 0.4907], ["Se", "4c", 0.2433, 0.3534, 0.9927]], "relaxed_in": "r²SCAN", "starting_structure": "a guess, made by putting other elements into another crystal's structure, and relaxing or resizing it with learned potentials"}, "values": {"band_gap_eV": 1.24, "gap_type": "direct", "valence_top_at": "Γ", "conduction_bottom_at": "Γ", "least_direct_gap_eV": 1.24, "band_gap_with_spin_orbit_eV": 1.2}, "ground_state": {"method": "r²SCAN", "program": "dft", "energy_above_hull_meV_per_atom": 6, "band_gap_eV": 0.72, "magnetic_order": "none"}, "notes_on_the_results": {"notes": ["The gap with spin–orbit coupling is HSE06's, less the 0.04 eV that the coupling takes from the gap in r²SCAN on this structure."]}, "run_times": {"this_property": ["HSE06 single point with band energies (14 atoms, 48 k-points, bands at 3 k-points): 55 s on 16 vCPUs (AMD EPYC).", "r²SCAN+SOC single point with band energies (14 atoms, 48 k-points, with a search for the band edges over many further k-points): 87 s on 16 vCPUs (AMD EPYC).", "Together these used 38 vCPU-minutes.", "Of these, the runs added for a study of the band edges with spin–orbit coupling (methods run: r²SCAN+SOC) used 23 vCPU-minutes.", "A calculation may also rest on runs that weren't added for it."]}}